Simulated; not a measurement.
{"material": "P6₃/mmc NiSb(0001) on Pnma CaH₂(001)", "family": "metals on semiconductors and insulators", "design": {"substrate": "CaH2", "film": "NiSb", "fit": 1}, "method": "One abrupt interface between two stoichiometric slabs in vacuum, at 0 K, with the film strained to the substrate. Indices are on the axes of each space group's standard setting. Each crystal was relaxed beforehand in r²SCAN+rVV10 in VASP. The learned potential PET-MAD ranked its faces and endings, and with D3 chose the arrangement, and but for magnetic metals and some other magnets set the film's thinning and inner displacements and each slab's far face, which DFT holds as they are. r²SCAN+rVV10 in our DFT code (PAW, 480 eV, dipole correction) relaxed up to 6 Å on each side of the interface, and the same atoms of each slab alone, for up to three pairs of endings. The values are those of the pair with the highest work of separation less the cost of its two cuts, which is the potential's less what the bare slabs gain in DFT. That pair's bare film is then compared, by its shape, with a table, made once beforehand, of the substrates that this library's calculations relaxed for the same cut of its face. Here the most like of them lies clearly above the lowest in a cell that tiles this one, of those with no more paired anions. So the film is also started from that lowest slab, strained to fit, and relaxed and run in the same way as the search's. It ends 0.92 J/m² lower, so the work of separation, the film's bare levels and the dipole are that film's. Band edges are those of the unstrained bulk crystals in HSE06, plus any spin–orbit shift, lined up by the atoms' potentials in each slab's middle, and followed to the interface along any field there.", "check_against_measurements": {"summary": "The barriers were compared with published measurements on 249 pairs, whatever face was measured and with a pair's two barriers related by its measured gap, and were 0.45 eV off for electrons and 0.53 for holes (root mean square), with the largest misses on wide gaps. Their differences between two substrates under one metal beat predicting none, though for electrons only narrowly without the gaps of over 5 eV, but those between two metals on one substrate didn't: they were 0.44 eV off against 0.38, though 70% of those measured at 0.2 eV or more had the right sign. The works were compared with those of 62 pairs, mostly from liquid drops on ceramics or glass and then raised by 28% (the median by which the solid metals' calculated surface energies exceed their liquids' measured surface tensions), and were 0.76 J/m² too high on average, most of all on nitrides, SiC and diamond, and their differences were worse than predicting none (1.04 against 0.54 J/m²). The dipole is unchecked. Where two metals' barriers were calculated to differ by 0.65 eV or more, the measured difference was typically a third of that, so a ranking of metals is the calculation's, and may not hold in real contacts. The 25 electron barriers that were calculated at 0.6 eV or less, with 1.5 eV or more for holes, were 0.5 eV too low on average. About a fifth of the library was added after this comparison: most of its magnets, ordered alloys and semimetals, every crystal of over 24 atoms, and those with Pr, Nd or a noble gas. Eleven electron barriers with those metals, seven of them Cr's, were then 0.77 eV off, or 0.43 without Cr on BN, which was 2.2 eV too low. Three more were stopped unfinished.", "properties": {"electron barrier": {"bar": "missed, with an error in a change of substrate of 0.63 eV, against a bar of 0.40 and 1.31 for predicting no change", "least_change_taken_as_resolved": "0.65 eV"}, "hole barrier": {"bar": "missed, with an error in a change of substrate of 0.80 eV, against a bar of 0.40 and 1.71 for predicting no change", "least_change_taken_as_resolved": "0.8 eV"}}, "failed": {"a barrier's change between two metals on one substrate": "an error of 0.44 eV, against a bar of 0.40 and 0.38 for predicting no change", "work of separation": "an error in a change of 1.04 J/m², against a bar of 0.45 and 0.54 for predicting no change"}}, "known_limit": "Against measurements of liquid metals on crystals with a gap, this method's works of separation did worse than predicting no change. They are those of ideal, clean faces, and can be many times the measured ones, above all on diamond, SiC and nitrides.", "warnings": ["Nothing tests how far the two crystals would react in time, or whether this interface could be grown. Other faces, endings or oxygen contents can give very different values."], "caution": "Some of these results are doubtful; see the notes after them.", "substrate": {"formula": "CaH2", "space_group": "Pnma", "lattice_lengths_A": [5.885, 3.543, 6.763], "face": "(001)", "cells_in_the_ending": 1, "outer_planes_before_relaxing": "H, CaH at 0.6 Å, CaH at 1.8 Å, H at 2.4 Å", "on_the_relaxed_bare_face": "each element's outermost atom lies at a depth of 0.0 Å for H and 0.5 Å for Ca", "hse06_gap_eV": 4.06, "r2scan_rvv10_gap_without_spin_orbit_coupling_eV": 3.54, "spin_orbit_coupling_included": false, "bare_ionisation_energy_eV": 5.18, "bare_electron_affinity_eV": 1.11}, "film": {"formula": "NiSb", "space_group": "P6_3/mmc", "lattice_lengths_A": [3.915, 3.915, 5.102], "face": "(0001)", "cells_in_the_ending": 1, "outer_planes_before_relaxing": "Ni, Sb at 1.3 Å, Ni at 2.6 Å", "on_the_relaxed_bare_face": "each element's outermost atom lies at a depth of 0.0 Å for Sb and 1.0 Å for Ni", "note": "The lattice lengths are the unstrained crystal's, and the bare levels the strained film's.", "bare_work_function_eV": 4.4}, "fit": "3 cells of NiSb(0001) on 2 of CaH₂(001), with [01-10] along [1-10], in 41.7 Å² and 102 atoms; the film is strained by +4.5% and +0.2% in the plane and −1.9% along its normal", "values": {"electron_barrier_eV": 1.39, "hole_barrier_eV": 2.68, "work_of_separation_J_per_m2": 1.14, "shortest_distance_across_A": 1.52, "interface_dipole_eV": 1.9}, "standard_errors": {}, "definitions": {"electron_barrier_eV": "The substrate's conduction edge less the Fermi level.", "hole_barrier_eV": "The Fermi level less the substrate's valence edge.", "work_of_separation_J_per_m2": "The energy to part the interface into two relaxed slabs, with the film still strained.", "shortest_distance_across_A": "The shortest distance between an atom of the substrate and one of the film.", "interface_dipole_eV": "How far joining raises the film's levels against the substrate's, from where a common vacuum level puts them."}, "search": ["the learned potential PET-MAD, with D3's dispersion, relaxed 32 placings of 2 pairs of endings, and has a work of separation of 2.07 J/m² for this one, against its own bare slabs", "CaH₂ ends, before relaxing and in one cell of its face, in H, CaH at 0.6 Å, CaH at 1.8 Å, H at 2.4 Å", "NiSb ends, before relaxing and in one cell of its face, in Ni, Sb at 1.3 Å, Ni at 2.6 Å"], "other_endings": ["with NiSb ending in Sb, Ni at 1.3 Å, Sb at 2.6 Å, the search's own cells rank 1.38 J/m² behind in the same DFT, and that pair was taken no further"], "bonding": "shortest distance across 1.52 Å (Ni–H, the film's atom first); contacts within 1.17 times their covalent radii and 0.7 Å of both atoms' shortest: Ni–H 7.2 per nm² at 1.52–1.58 Å, Sb–Ca 4.8 per nm² at 3.24–3.29 Å", "structure": {"cell_A": [[3.543, 5.885, 0.0], [-3.543, 5.885, 0.0], [0.0, 0.0, 44.8]], "symbols": "H Ca H H Ca H H Ca H H Ca H H Ca H H Ca H H Ca H H Ca H H Ca H H Ca H H Ca H H Ca H H Ca H H Ca H H Ca H H Ca H H Ca H H Ca H H Ca H H Ca H H Ca H H Ca H H Ca H H Ca H Sb Ni Sb Ni Sb Ni Sb Ni Sb Ni Sb Ni Sb Ni Sb Ni Sb Ni Sb Ni Sb Ni Sb Ni Sb Ni Sb Ni Sb Ni", "substrate_atoms": 72, "positions_from_the_learned_potential_A": [[-0.89, 9.04, 6.63], [0.89, 4.4, 7.12], [-2.66, 6.64, 7.09], [2.66, 5.1, 8.25], [-0.89, 7.33, 8.36], [0.88, 3.07, 8.96], [-2.66, 6.02, 9.87], [-0.89, 10.24, 10.33], [-0.89, 7.97, 10.57], [0.89, 3.79, 11.52], [0.89, 1.53, 11.8], [2.66, 5.73, 12.22], [-0.89, 8.67, 13.23], [0.89, 4.47, 13.66], [-2.66, 6.73, 13.93], [2.66, 5.04, 14.91], [-0.89, 7.29, 15.18], [0.89, 3.1, 15.61], [-2.66, 6.04, 16.61], [-0.89, 10.24, 17.04], [-0.89, 7.98, 17.31], [0.89, 3.79, 18.29], [0.89, 1.53, 18.56], [2.66, 5.73, 18.99], [-0.89, 8.67, 19.99], [0.89, 4.47, 20.42], [-2.64, 6.74, 20.69], [2.66, 5.06, 21.61], [-0.9, 7.28, 21.95], [0.91, 3.19, 22.4], [-2.58, 5.97, 23.27], [-0.85, 10.24, 23.68], [-1.03, 8.07, 24.12], [-0.49, 3.0, 25.74], [-2.73, 7.0, 25.37], [2.48, 5.55, 25.6], [-0.89, 3.16, 6.63], [0.89, 10.29, 7.12], [0.88, 6.64, 7.09], [-0.89, 5.1, 8.25], [2.66, 7.33, 8.36], [0.88, 8.96, 8.96], [0.89, 6.02, 9.87], [-0.89, 4.36, 10.33], [-0.89, 2.08, 10.57], [0.89, 9.67, 11.52], [0.89, 7.42, 11.8], [-0.89, 5.73, 12.22], [-0.89, 2.78, 13.23], [-2.66, 4.47, 13.66], [0.89, 6.73, 13.93], [-0.89, 5.04, 14.91], [2.66, 7.29, 15.18], [0.89, 8.99, 15.61], [0.89, 6.04, 16.61], [-0.89, 4.35, 17.04], [-0.89, 2.1, 17.31], [0.89, 9.67, 18.29], [0.89, 7.42, 18.56], [-0.89, 5.73, 18.99], [-0.89, 2.78, 19.99], [-2.66, 4.47, 20.42], [0.86, 6.73, 20.7], [-0.88, 5.01, 21.66], [2.65, 7.29, 21.85], [0.85, 8.93, 22.36], [0.85, 6.0, 23.39], [-0.83, 4.32, 23.8], [-0.79, 2.0, 23.93], [0.89, 9.83, 24.82], [0.95, 7.66, 25.2], [-0.63, 6.08, 25.71], [-1.98, 4.83, 38.17], [-0.77, 6.79, 37.0], [0.45, 4.83, 35.84], [-0.75, 6.79, 34.5], [-1.96, 4.83, 33.28], [-0.76, 6.79, 32.03], [0.46, 4.83, 30.74], [-0.77, 6.82, 29.56], [-2.1, 4.76, 28.16], [-0.61, 6.47, 27.22], [1.56, 6.79, 38.17], [-0.77, 2.87, 37.0], [0.45, 0.91, 35.84], [-0.75, 2.87, 34.5], [1.58, 6.79, 33.28], [-0.76, 2.87, 32.03], [0.46, 0.91, 30.77], [-0.8, 2.88, 29.6], [1.65, 6.88, 28.28], [-0.58, 2.98, 27.25], [1.56, 2.87, 38.17], [2.77, 4.83, 37.0], [0.45, 8.75, 35.84], [2.79, 4.83, 34.5], [1.58, 2.87, 33.28], [2.79, 4.83, 32.03], [0.44, 8.76, 30.82], [2.8, 4.8, 29.51], [-1.77, 8.68, 28.06], [2.65, 4.98, 27.05]], "relaxed_positions_A": [[-0.89, 9.04, 6.63], [0.89, 4.4, 7.12], [-2.66, 6.64, 7.09], [2.66, 5.1, 8.25], [-0.89, 7.33, 8.36], [0.88, 3.07, 8.96], [-2.66, 6.02, 9.87], [-0.89, 10.24, 10.33], [-0.89, 7.97, 10.57], [0.89, 3.79, 11.52], [0.89, 1.53, 11.8], [2.66, 5.73, 12.22], [-0.89, 8.67, 13.23], [0.89, 4.47, 13.66], [-2.66, 6.73, 13.93], [2.66, 5.04, 14.91], [-0.89, 7.29, 15.18], [0.89, 3.1, 15.61], [-2.66, 6.04, 16.61], [-0.89, 10.24, 17.04], [-0.89, 7.98, 17.31], [0.89, 3.79, 18.29], [0.89, 1.53, 18.56], [2.66, 5.73, 18.99], [-0.89, 8.67, 19.99], [0.89, 4.47, 20.42], [-2.64, 6.74, 20.69], [2.66, 5.08, 21.61], [-0.91, 7.26, 21.97], [0.92, 3.17, 22.39], [-2.57, 5.97, 23.31], [-0.81, 10.24, 23.68], [-1.04, 8.07, 24.15], [-0.52, 2.98, 25.74], [-2.72, 7.04, 25.39], [2.52, 5.55, 25.61], [-0.89, 3.16, 6.63], [0.89, 10.29, 7.12], [0.88, 6.64, 7.09], [-0.89, 5.1, 8.25], [2.66, 7.33, 8.36], [0.88, 8.96, 8.96], [0.89, 6.02, 9.87], [-0.89, 4.36, 10.33], [-0.89, 2.08, 10.57], [0.89, 9.67, 11.52], [0.89, 7.42, 11.8], [-0.89, 5.73, 12.22], [-0.89, 2.78, 13.23], [-2.66, 4.47, 13.66], [0.89, 6.73, 13.93], [-0.89, 5.04, 14.91], [2.66, 7.29, 15.18], [0.89, 8.99, 15.61], [0.89, 6.04, 16.61], [-0.89, 4.35, 17.04], [-0.89, 2.1, 17.31], [0.89, 9.67, 18.29], [0.89, 7.42, 18.56], [-0.89, 5.73, 18.99], [-0.89, 2.78, 19.99], [-2.66, 4.47, 20.42], [0.86, 6.72, 20.69], [-0.88, 4.99, 21.69], [2.65, 7.31, 21.86], [0.82, 8.92, 22.35], [0.87, 6.02, 23.4], [-0.79, 4.34, 23.9], [-0.77, 1.99, 23.94], [0.9, 9.81, 24.83], [0.97, 7.65, 25.21], [-0.64, 6.1, 25.72], [-1.99, 4.82, 38.19], [-0.77, 6.78, 37.02], [0.45, 4.82, 35.86], [-0.76, 6.78, 34.52], [-1.97, 4.82, 33.3], [-0.76, 6.78, 32.05], [0.45, 4.82, 30.73], [-0.77, 6.81, 29.58], [-2.11, 4.76, 28.16], [-0.62, 6.48, 27.23], [1.56, 6.78, 38.19], [-0.77, 2.86, 37.02], [0.45, 0.9, 35.86], [-0.76, 2.86, 34.52], [1.58, 6.78, 33.3], [-0.76, 2.86, 32.05], [0.46, 0.9, 30.77], [-0.79, 2.87, 29.61], [1.65, 6.87, 28.28], [-0.6, 2.97, 27.26], [1.56, 2.85, 38.19], [2.77, 4.82, 37.02], [0.45, 8.74, 35.86], [2.78, 4.82, 34.52], [1.58, 2.86, 33.3], [2.78, 4.82, 32.05], [0.44, 8.75, 30.8], [2.79, 4.8, 29.53], [-1.78, 8.66, 28.09], [2.65, 4.94, 27.06]], "largest_force_eV_per_A": 0.067}, "notes_on_the_results": {"warnings": ["The joined cell has rearranged, moving an atom of H in CaH₂ by 1.8 Å, and another search could end elsewhere.", "Alone, the slab of NiSb has rearranged, moving an atom of Ni by 2.8 Å. Its bare levels are that slab's, and the work is measured against it.", "The joined cell is the search's own, and wasn't started again from the lower bare film, so it may not be the lowest. A lower one would have a higher work, and could have another line-up and dipole.", "The comparison with measurements had each search's own bare slabs and joined cell, so it doesn't test a work that is found this way.", "The comparison with measurements had no search of the whole zone, and took every spin–orbit shift from r²SCAN, so it doesn't test how the edges of CaH₂ are found here."]}, "run_times": ["structure search with the learned potential PET-MAD and D3 (102 atoms): 117 s on 16 vCPUs (AMD EPYC).", "r²SCAN+rVV10 potentials and edges of a bulk crystal in our DFT code (12 atoms): 4 s on 16 vCPUs (AMD EPYC).", "HSE06 band edges of a bulk crystal in our DFT code (12 atoms): 5 s on 16 vCPUs (AMD EPYC).", "r²SCAN+rVV10 relaxation of a slab in our DFT code, 5 runs (30 to 102 atoms): 64 to 467 s each on 16 vCPUs (Intel Xeon).", "r²SCAN+rVV10 single point of a slab in our DFT code, 5 runs (30 to 102 atoms): 60 to 305 s each on 16 vCPUs (Intel Xeon).", "r²SCAN+rVV10 relaxation of the film that starts from the table's slab in our DFT code (30 atoms): 73 s on 16 vCPUs (Intel Xeon).", "r²SCAN+rVV10 single point of the film that starts from the table's slab in our DFT code (30 atoms): 95 s on 16 vCPUs (Intel Xeon).", "HSE06 band edges of CaH₂, at listed points and over the zone, in our DFT code (12 atoms): 12 s on 16 vCPUs (AMD EPYC)."]}